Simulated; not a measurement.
{"material": "P-6m2 TaN(10-10) on I-43d Bi₄Si₃O₁₂(110)", "family": "metals on semiconductors and insulators", "design": {"substrate": "Bi4Si3O12", "film": "TaN P-6m2", "fit": 1}, "method": "One abrupt interface between two stoichiometric slabs in vacuum, at 0 K, with the film strained to the substrate. Indices are on the axes of each space group's standard setting. Each crystal was relaxed beforehand in r²SCAN+rVV10 in VASP. The learned potential PET-MAD ranked its faces and endings, and with D3 chose the arrangement, and but for magnetic metals and some other magnets set the film's thinning and inner displacements and each slab's far face, which DFT holds as they are. r²SCAN+rVV10 in our DFT code (PAW, 480 eV, dipole correction) relaxed up to 6 Å on each side of the interface, and the same atoms of each slab alone, for up to three pairs of endings. The values are those of the pair with the highest work of separation less the cost of its two cuts, which is the potential's less what the bare slabs gain in DFT. Band edges are those of the unstrained bulk crystals in HSE06, plus any spin–orbit shift, lined up by the atoms' potentials in each slab's middle, and followed to the interface along any field there. The spin–orbit shifts of Bi₄Si₃O₁₂ are HSE06's own, on that build. They're how far the whole zone's edges move, against the mean potential, when the coupling is turned on.", "check_against_measurements": {"summary": "The barriers were compared with published measurements on 249 pairs, whatever face was measured and with a pair's two barriers related by its measured gap, and were 0.45 eV off for electrons and 0.53 for holes (root mean square), with the largest misses on wide gaps. Their differences between two substrates under one metal beat predicting none, though for electrons only narrowly without the gaps of over 5 eV, but those between two metals on one substrate didn't: they were 0.44 eV off against 0.38, though 70% of those measured at 0.2 eV or more had the right sign. The works were compared with those of 62 pairs, mostly from liquid drops on ceramics or glass and then raised by 28% (the median by which the solid metals' calculated surface energies exceed their liquids' measured surface tensions), and were 0.76 J/m² too high on average, most of all on nitrides, SiC and diamond, and their differences were worse than predicting none (1.04 against 0.54 J/m²). The dipole is unchecked. Where two metals' barriers were calculated to differ by 0.65 eV or more, the measured difference was typically a third of that, so a ranking of metals is the calculation's, and may not hold in real contacts. The 25 electron barriers that were calculated at 0.6 eV or less, with 1.5 eV or more for holes, were 0.5 eV too low on average. About a fifth of the library was added after this comparison: most of its magnets, ordered alloys and semimetals, every crystal of over 24 atoms, and those with Pr, Nd or a noble gas. Eleven electron barriers with those metals, seven of them Cr's, were then 0.77 eV off, or 0.43 without Cr on BN, which was 2.2 eV too low. Three more were stopped unfinished.", "properties": {"electron barrier": {"bar": "missed, with an error in a change of substrate of 0.63 eV, against a bar of 0.40 and 1.31 for predicting no change", "least_change_taken_as_resolved": "0.65 eV"}, "hole barrier": {"bar": "missed, with an error in a change of substrate of 0.80 eV, against a bar of 0.40 and 1.71 for predicting no change", "least_change_taken_as_resolved": "0.8 eV"}}, "failed": {"a barrier's change between two metals on one substrate": "an error of 0.44 eV, against a bar of 0.40 and 0.38 for predicting no change", "work of separation": "an error in a change of 1.04 J/m², against a bar of 0.45 and 0.54 for predicting no change"}}, "known_limit": "Against measurements of liquid metals on crystals with a gap, this method's works of separation did worse than predicting no change. They are those of ideal, clean faces, and can be many times the measured ones, above all on diamond, SiC and nitrides.", "warnings": ["Only those faces of Bi₄Si₃O₁₂ that have small cells were tried, so it may have one of lower energy.", "Nothing tests how far the two crystals would react in time, or whether this interface could be grown. Other faces, endings or oxygen contents can give very different values."], "caution": "Some of these results are doubtful; see the notes after them.", "substrate": {"formula": "Bi4Si3O12", "space_group": "I-43d", "lattice_lengths_A": [10.239, 10.239, 10.239], "face": "(110)", "cells_in_the_ending": 1, "outer_planes_before_relaxing": "O, Bi at 0.6 Å, O at 1.1 Å, BiSiO₂ at 1.7 Å (the cut goes through a plane of Bi₂, and leaves it partly filled, with Bi)", "on_the_relaxed_bare_face": "each element's outermost atom lies at a depth of 0.0 Å for O, 0.7 Å for Bi and 1.3 Å for Si", "hse06_gap_eV": 4.69, "r2scan_rvv10_gap_without_spin_orbit_coupling_eV": 4.54, "spin_orbit_coupling_included": true, "bare_ionisation_energy_eV": 7.23, "bare_electron_affinity_eV": 2.54}, "film": {"formula": "TaN", "space_group": "P-6m2", "lattice_lengths_A": [2.931, 2.931, 2.881], "face": "(10-10)", "cells_in_the_ending": 1, "outer_planes_before_relaxing": "N, Ta at 0.8 Å, N at 2.5 Å", "on_the_relaxed_bare_face": "each element's outermost atom lies at a depth of 0.0 Å for N and 0.6 Å for Ta", "note": "The lattice lengths are the unstrained crystal's, and the bare levels the strained film's.", "bare_work_function_eV": 5.44}, "fit": "9 cells of TaN(10-10) on 1 of Bi₄Si₃O₁₂(110), with [1-210] along [1-1-1], in 74.1 Å² and 185 atoms; the film is strained by +0.9% and −3.3% in the plane and +0.5% along its normal", "values": {"electron_barrier_eV": 1.54, "hole_barrier_eV": 3.15, "work_of_separation_J_per_m2": 0.81, "shortest_distance_across_A": 1.88, "interface_dipole_eV": 1.36}, "standard_errors": {}, "definitions": {"electron_barrier_eV": "The substrate's conduction edge less the Fermi level.", "hole_barrier_eV": "The Fermi level less the substrate's valence edge.", "work_of_separation_J_per_m2": "The energy to part the interface into two relaxed slabs, with the film still strained.", "shortest_distance_across_A": "The shortest distance between an atom of the substrate and one of the film.", "interface_dipole_eV": "How far joining raises the film's levels against the substrate's, from where a common vacuum level puts them."}, "search": ["the learned potential PET-MAD, with D3's dispersion, relaxed 32 placings, and has a work of separation of 0.91 J/m² for this one", "Bi₄Si₃O₁₂ ends, before relaxing and in one cell of its face, in O, Bi at 0.6 Å, O at 1.1 Å, BiSiO₂ at 1.7 Å (the cut goes through a plane of Bi₂, and leaves it partly filled, with Bi)", "TaN ends, before relaxing and in one cell of its face, in N, Ta at 0.8 Å, N at 2.5 Å"], "other_endings": [], "bonding": "shortest distance across 1.88 Å (Ta–O, the film's atom first); contacts within 1.17 times their covalent radii and 0.7 Å of both atoms' shortest: Ta–O 1.3 per nm² at 1.88 Å, N–Bi 1.3 per nm² at 2.42 Å", "structure": {"cell_A": [[8.867, 0.0, 0.0], [-2.956, 8.36, 0.0], [0.0, 0.0, 46.08]], "symbols": "O Bi O Si O O Bi O O Si O O Bi O O Si O O Bi Bi O O Si O O Bi O O Si O O Bi O O Si O O Bi Bi O O Si O O Bi O O Si O O Bi O O Si O O Bi Bi O O Si O O Bi O O Si O O Bi O O Si O O Bi Bi O O Si O O Bi O O Si O O Bi O O Si O Bi O Ta N Ta N Ta N Ta N Ta N Ta N Ta N Ta N Ta N Ta N Ta N Ta N Ta N Ta N Ta N Ta N Ta N Ta N Ta N Ta N Ta N Ta N Ta N Ta N Ta N Ta N Ta N Ta N Ta N Ta N Ta N Ta N Ta N Ta N Ta N Ta N Ta N Ta N Ta N Ta N Ta N Ta N Ta N Ta N Ta N", "substrate_atoms": 95, "positions_from_the_learned_potential_A": [[-1.24, 4.66, 7.12], [5.41, 4.82, 7.83], [4.1, 3.22, 8.08], [-0.74, 3.81, 8.39], [-0.19, 2.3, 8.26], [6.65, 3.7, 9.16], [0.67, 7.05, 8.74], [4.18, 0.7, 8.99], [4.49, 8.1, 9.23], [3.81, 2.23, 9.33], [0.28, 4.7, 9.34], [2.23, 2.37, 9.77], [0.36, 1.0, 9.78], [4.86, 5.55, 9.92], [2.39, 6.4, 9.76], [3.93, 6.91, 10.14], [-0.51, 7.37, 10.45], [4.6, 2.64, 10.72], [6.09, 4.13, 11.31], [1.61, 4.24, 11.02], [0.07, 2.56, 11.52], [3.82, 7.35, 11.7], [-0.73, 6.8, 11.97], [6.55, 6.5, 12.18], [0.09, 5.42, 12.21], [4.89, 0.67, 12.24], [6.56, 2.07, 12.51], [4.52, 4.6, 12.76], [-0.73, 2.07, 12.9], [-0.2, 7.9, 13.05], [-0.2, 0.61, 13.32], [4.91, 6.95, 13.53], [2.12, 4.02, 13.57], [3.86, 2.05, 13.6], [3.69, 3.66, 13.79], [2.76, 8.21, 14.11], [-0.57, 3.07, 14.19], [0.48, 4.92, 14.7], [1.96, 0.74, 14.7], [-2.05, 7.25, 15.21], [4.24, 4.03, 15.29], [2.22, 7.84, 15.6], [2.38, 6.23, 15.8], [0.64, 8.2, 15.83], [6.39, 2.77, 15.87], [-1.68, 4.79, 16.08], [1.28, 3.72, 16.35], [-2.22, 6.27, 16.51], [6.04, 0.36, 16.67], [5.08, 6.29, 16.94], [3.43, 4.86, 17.15], [1.6, 1.25, 17.19], [8.03, 2.23, 17.22], [0.74, 2.61, 17.41], [5.34, 3.25, 17.73], [-1.35, 6.75, 17.81], [3.0, 0.0, 18.32], [7.43, 0.0, 18.32], [3.08, 6.75, 18.83], [0.91, 3.25, 18.91], [5.17, 2.61, 19.22], [3.6, 2.23, 19.42], [6.04, 1.25, 19.45], [-1.0, 4.86, 19.49], [0.64, 6.29, 19.7], [1.71, 0.34, 20.08], [2.22, 6.27, 20.1], [5.69, 3.72, 20.31], [2.75, 4.81, 20.61], [1.95, 2.72, 20.76], [5.14, 8.34, 20.78], [-2.12, 6.22, 20.85], [-2.2, 7.83, 21.08], [-0.25, 4.02, 21.37], [2.37, 7.29, 21.39], [6.43, 0.81, 21.9], [4.84, 4.84, 21.91], [3.89, 2.95, 22.46], [-1.67, 8.17, 22.6], [-0.73, 3.8, 22.91], [-0.52, 2.18, 23.2], [6.49, 3.94, 23.14], [0.8, 6.8, 23.06], [4.43, 0.58, 23.48], [4.46, 7.86, 23.34], [3.78, 2.05, 23.84], [-0.05, 4.83, 23.92], [2.24, 1.94, 24.26], [0.54, 0.77, 24.31], [4.98, 5.78, 24.8], [2.47, 6.2, 24.15], [3.86, 6.9, 24.5], [4.6, 2.73, 25.07], [6.06, 4.11, 25.42], [3.73, 7.94, 25.76], [3.75, 7.99, 38.96], [5.23, 6.6, 38.12], [5.23, 7.99, 36.42], [-2.16, 6.6, 35.57], [3.75, 7.99, 33.88], [5.23, 6.6, 33.03], [5.2, 7.99, 31.32], [-2.17, 6.61, 30.47], [-2.16, 7.98, 28.72], [5.22, 6.6, 28.03], [0.8, 7.99, 38.96], [2.27, 6.6, 38.12], [2.27, 7.99, 36.42], [3.75, 6.6, 35.57], [0.79, 7.99, 33.88], [2.27, 6.6, 33.03], [2.3, 7.99, 31.32], [3.75, 6.55, 30.56], [3.74, 7.99, 27.61], [2.27, 6.61, 28.04], [-2.16, 7.99, 38.96], [-0.68, 6.6, 38.12], [-0.69, 7.99, 36.42], [0.79, 6.6, 35.57], [-2.16, 7.99, 33.88], [-0.69, 6.6, 33.03], [-0.68, 8.0, 31.31], [0.8, 6.61, 30.47], [0.78, 8.0, 28.71], [-0.7, 6.6, 28.09], [3.75, 5.21, 38.96], [5.23, 3.81, 38.12], [5.23, 5.21, 36.42], [6.7, 3.81, 35.57], [3.75, 5.21, 33.88], [5.23, 3.81, 33.03], [5.22, 5.21, 31.33], [6.7, 3.81, 30.49], [6.72, 5.19, 28.74], [5.24, 3.82, 28.05], [0.8, 5.21, 38.96], [2.27, 3.81, 38.12], [2.27, 5.21, 36.42], [3.75, 3.81, 35.57], [0.79, 5.21, 33.88], [2.27, 3.81, 33.03], [2.28, 5.21, 31.33], [3.75, 3.81, 30.48], [3.74, 5.28, 28.78], [2.28, 3.83, 28.12], [6.71, 5.21, 38.96], [-0.68, 3.81, 38.12], [-0.69, 5.21, 36.42], [0.79, 3.81, 35.57], [6.7, 5.21, 33.88], [-0.69, 3.81, 33.03], [-0.69, 5.21, 31.32], [0.79, 3.81, 30.48], [0.78, 5.21, 28.71], [-0.71, 3.79, 28.1], [3.75, 2.42, 38.96], [5.23, 1.02, 38.12], [5.23, 2.42, 36.42], [6.7, 1.02, 35.57], [3.75, 2.42, 33.88], [5.23, 1.03, 33.03], [5.23, 2.41, 31.33], [6.7, 1.07, 30.56], [6.71, 2.35, 28.78], [5.23, 1.02, 28.02], [0.8, 2.42, 38.96], [2.27, 1.02, 38.12], [2.27, 2.42, 36.42], [3.75, 1.02, 35.57], [0.79, 2.42, 33.88], [2.27, 1.03, 33.03], [2.27, 2.42, 31.31], [3.76, 1.02, 30.46], [3.74, 2.45, 28.69], [2.27, 1.02, 28.08], [6.71, 2.42, 38.96], [8.19, 1.02, 38.12], [-0.69, 2.42, 36.42], [0.79, 1.02, 35.57], [6.7, 2.42, 33.88], [8.18, 1.03, 33.03], [-0.69, 2.42, 31.33], [0.78, 1.01, 30.47], [0.8, 2.42, 28.71], [8.18, 1.01, 28.01]], "relaxed_positions_A": [[-1.24, 4.66, 7.12], [5.41, 4.82, 7.83], [4.1, 3.22, 8.08], [-0.74, 3.81, 8.39], [-0.19, 2.3, 8.26], [6.65, 3.7, 9.16], [0.67, 7.05, 8.74], [4.18, 0.7, 8.99], [4.49, 8.1, 9.23], [3.81, 2.23, 9.33], [0.28, 4.7, 9.34], [2.23, 2.37, 9.77], [0.36, 1.0, 9.78], [4.86, 5.55, 9.92], [2.39, 6.4, 9.76], [3.93, 6.91, 10.14], [-0.51, 7.37, 10.45], [4.6, 2.64, 10.72], [6.09, 4.13, 11.31], [1.61, 4.24, 11.02], [0.07, 2.56, 11.52], [3.82, 7.35, 11.7], [-0.73, 6.8, 11.97], [6.55, 6.5, 12.18], [0.09, 5.42, 12.21], [4.89, 0.67, 12.24], [6.56, 2.07, 12.51], [4.52, 4.6, 12.76], [-0.73, 2.07, 12.9], [-0.2, 7.9, 13.05], [-0.2, 0.61, 13.32], [4.91, 6.95, 13.53], [2.12, 4.02, 13.57], [3.86, 2.05, 13.6], [3.69, 3.66, 13.79], [2.76, 8.21, 14.11], [-0.57, 3.07, 14.19], [0.48, 4.92, 14.7], [1.96, 0.74, 14.7], [-2.05, 7.25, 15.21], [4.24, 4.03, 15.29], [2.22, 7.84, 15.6], [2.38, 6.23, 15.8], [0.64, 8.2, 15.83], [6.39, 2.77, 15.87], [-1.68, 4.79, 16.08], [1.28, 3.72, 16.35], [-2.22, 6.27, 16.51], [6.04, 0.36, 16.67], [5.08, 6.29, 16.94], [3.43, 4.86, 17.15], [1.6, 1.25, 17.19], [8.03, 2.23, 17.22], [0.74, 2.61, 17.41], [5.34, 3.25, 17.73], [-1.35, 6.75, 17.81], [3.0, 0.0, 18.32], [7.43, 0.0, 18.32], [3.08, 6.75, 18.83], [0.91, 3.25, 18.91], [5.17, 2.61, 19.22], [3.6, 2.23, 19.42], [6.04, 1.25, 19.45], [-1.0, 4.86, 19.49], [0.64, 6.29, 19.7], [1.67, 0.34, 19.99], [2.21, 6.27, 20.12], [5.68, 3.75, 20.28], [2.74, 4.8, 20.59], [1.97, 2.75, 20.78], [5.13, 8.29, 20.72], [-2.07, 6.22, 20.84], [-2.2, 7.83, 21.04], [-0.25, 3.91, 21.29], [2.34, 7.27, 21.42], [6.47, 0.81, 21.95], [4.92, 4.86, 21.95], [3.91, 3.01, 22.46], [-1.64, 8.22, 22.52], [-0.71, 3.79, 22.86], [-0.52, 2.18, 23.22], [6.53, 3.96, 23.06], [0.86, 6.87, 23.16], [4.56, 0.68, 23.5], [4.49, 7.78, 23.26], [3.83, 2.11, 23.85], [0.09, 4.83, 23.77], [2.27, 1.93, 24.21], [0.59, 0.75, 24.29], [5.02, 5.81, 24.83], [2.48, 6.31, 24.32], [3.92, 6.96, 24.55], [4.56, 2.83, 25.11], [6.07, 4.14, 25.55], [3.95, 8.14, 25.69], [3.98, 8.26, 38.84], [5.46, 6.86, 37.99], [5.46, 8.26, 36.3], [-1.93, 6.86, 35.45], [3.98, 8.25, 33.76], [5.46, 6.86, 32.91], [5.42, 8.25, 31.2], [-1.94, 6.88, 30.34], [-1.92, 8.26, 28.6], [5.47, 6.85, 27.93], [1.03, 8.26, 38.84], [2.51, 6.86, 37.99], [2.5, 8.26, 36.3], [3.98, 6.86, 35.45], [1.03, 8.25, 33.76], [2.5, 6.86, 32.91], [2.54, 8.25, 31.19], [3.98, 6.81, 30.44], [3.96, 8.24, 27.56], [2.5, 6.86, 27.94], [-1.93, 8.26, 38.84], [-0.45, 6.86, 37.99], [-0.45, 8.26, 36.3], [1.03, 6.86, 35.45], [-1.93, 8.25, 33.76], [-0.45, 6.86, 32.91], [-0.45, 8.26, 31.19], [1.04, 6.88, 30.33], [1.01, 8.26, 28.59], [-0.46, 6.87, 27.96], [3.98, 5.47, 38.84], [5.46, 4.07, 37.99], [5.46, 5.47, 36.3], [6.94, 4.07, 35.45], [3.98, 5.47, 33.76], [5.46, 4.07, 32.91], [5.45, 5.47, 31.22], [6.93, 4.07, 30.36], [6.96, 5.48, 28.65], [5.47, 4.08, 27.9], [1.03, 5.47, 38.84], [2.51, 4.07, 37.99], [2.5, 5.47, 36.3], [3.98, 4.07, 35.45], [1.03, 5.47, 33.76], [2.5, 4.07, 32.91], [2.51, 5.46, 31.21], [3.99, 4.08, 30.35], [3.97, 5.52, 28.69], [2.52, 4.09, 28.01], [6.94, 5.47, 38.84], [-0.45, 4.07, 37.99], [-0.45, 5.47, 36.3], [1.03, 4.07, 35.45], [6.94, 5.47, 33.76], [-0.45, 4.07, 32.91], [-0.45, 5.47, 31.2], [1.03, 4.07, 30.36], [1.02, 5.47, 28.61], [-0.49, 4.06, 27.99], [3.98, 2.68, 38.84], [5.46, 1.29, 37.99], [5.46, 2.68, 36.3], [6.94, 1.29, 35.45], [3.98, 2.68, 33.76], [5.46, 1.29, 32.91], [5.46, 2.68, 31.21], [6.94, 1.34, 30.44], [6.96, 2.62, 28.7], [5.47, 1.29, 27.92], [1.03, 2.68, 38.84], [2.51, 1.29, 37.99], [2.5, 2.68, 36.3], [3.98, 1.29, 35.45], [1.03, 2.68, 33.76], [2.5, 1.29, 32.91], [2.5, 2.68, 31.19], [4.0, 1.28, 30.33], [3.96, 2.68, 28.59], [2.5, 1.27, 27.95], [6.94, 2.68, 38.84], [8.42, 1.29, 37.99], [-0.45, 2.68, 36.3], [1.03, 1.29, 35.45], [6.94, 2.68, 33.76], [8.42, 1.29, 32.91], [-0.45, 2.68, 31.22], [1.01, 1.28, 30.33], [1.03, 2.68, 28.61], [8.42, 1.29, 27.9]], "largest_force_eV_per_A": 0.06}, "notes_on_the_results": {"warnings": ["Bi₄Si₃O₁₂'s bare levels, and so the dipole, are those of its partly filled plane, and may be far from a real surface's. So may the line-up, where the crystals hardly bond.", "Alone, the slab of Bi₄Si₃O₁₂ has rearranged, moving an atom of O by 1.2 Å. Its bare levels are that slab's, and the work is measured against it.", "The comparison with measurements had no search of the whole zone, and took every spin–orbit shift from r²SCAN, so it doesn't test how the edges of Bi₄Si₃O₁₂ are found here."]}, "run_times": ["structure search with the learned potential PET-MAD and D3 (185 atoms): 600 s on 16 vCPUs (AMD EPYC).", "r²SCAN+rVV10 potentials and edges of a bulk crystal in our DFT code (38 atoms): 25 s on 16 vCPUs (AMD EPYC).", "HSE06 band edges of a bulk crystal in our DFT code (38 atoms): 42 s on 60 vCPUs (AMD EPYC).", "r²SCAN+rVV10 relaxation of a slab in our DFT code, 3 runs (90 to 185 atoms): 41 to 1,491 s each on 16 vCPUs (AMD EPYC).", "r²SCAN+rVV10 single point of a slab in our DFT code, 3 runs (90 to 185 atoms): 66 to 497 s each on 16 vCPUs (AMD EPYC).", "HSE06 band edges of Bi₄Si₃O₁₂, at listed points and over the zone, in our DFT code (38 atoms): 83 s on 16 vCPUs (Intel Xeon).", "HSE06 band edges of Bi₄Si₃O₁₂ over the zone, without and with spin–orbit coupling, each started from r²SCAN, in our DFT code (38 atoms): 3,776 s on 16 vCPUs (Intel Xeon)."]}